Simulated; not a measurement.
{"property": "how strain changes a point defect's energies", "host": "zircon-type ZrSiO4", "formula": "ZrSiO4", "defect": "N on a site of O paired with Y on a site of Zr", "symbol": "N_O–Y_Zr", "method": "Plane-wave PAW DFT, in a supercell of 180 sites with one k-point away from Γ, Gaussian smearing of 0.01 eV and no symmetry, at 0 K and without vibrations, dispersion or spin–orbit coupling. Each charge starts from its own lowest site, structure and spin, which a search of many sites, rebonded shapes and random moves had found in r²SCAN and HSE06, without strain and with an older build. HSE06 relaxed the atoms to 0.005 eV/Å without strain, and to 0.01 at each strain of the series. DD-r²SCAN and r²SCAN each moved the atoms again, without strain. Each method has its own lattice and elastic constants, and its cutoff's middle is 510 eV in HSE06, 570 eV in DD-r²SCAN and 570 eV in r²SCAN. DD-r²SCAN is a dielectric-dependent global hybrid on r²SCAN, whose 25.7% of exact exchange is the inverse of r²SCAN's optical permittivity. Each relaxed cell was searched for lower electronic states, with an open shell's net spin held. A strained one starts from the unstrained structure and magnetic order, so another form may come lower under strain. Dipoles come from the stress less the perfect supercell's, averaged over the defect's own symmetry. Charged formation energies have Kumagai and Oba's correction, with r²SCAN's static permittivity and its slope in the strain. Their dipoles take the band edge's own slope, in place of the program's estimated offset.", "known_error": "Against measurements, and as a share of their mean size, HSE06 missed the volumes of 12 dopants in Si, Ge, GaAs and diamond by 20% on average, the pressure shifts of 16 levels in Si, Ge, GaAs and InP by 19%, and the traceless dipoles of 6 defects in Si and diamond by 26%, with every clear sign right. Most of those levels' shifts are largely the band's own. No other host was checked, and so no oxide or nitride.", "definitions": "Strain and stress are positive in tension. The conventional cell's a lies along x and its b in the plane of x and y, and tensors are listed as xx, yy, zz, yz, xz and xy. The elastic dipole is minus the formation energy's slope in the strain, with the atoms' chemical potentials fixed. The relaxation volume is that energy's slope in the pressure, where 1 Å³ is 6.24 meV/GPa. It's the crystal's change of volume at a fixed number of sites. An atom's listed neighbours are only its nearest, and may leave out bonds that are over about a tenth longer. A charged defect's values depend on where its electrons go, and have the Fermi level tied to the valence band's top unless they name the conduction band. Where a strain splits either edge, dipoles and slopes take its mean, while the series takes the highest valence state and the lowest conduction one. Under biaxial strain the crystal is a film on the named plane with a free face, and under uniaxial stress a bar along the named direction with free sides, both by linear elasticity. Slopes are for the printed orientation under each equivalent plane or direction. The series takes at each sign the one that lowers the energy most, as if the defect could turn. Each charge is oriented and turned by itself, so the difference of two charges' printed slopes needn't be a level's. The values hold only for the printed form and its copies under the host's symmetry. Any form on an unlike site or along an unlike bond wasn't strained, though it can lie close in energy and have slopes of the other sign.", "notes": ["At the charge -1: In the search this pair lay above its separated parts at every Fermi level, so it isn't bound, and would last only while they can't move.", "At the charge -2: In the search this pair lay above its separated parts at every Fermi level, so it isn't bound, and would last only while they can't move.", "By the search it can also take the charge +1 and +4, at which it wasn't strained.", "All the methods share a supercell and k-point that needn't have the host's symmetry. Where an unpaired electron has nearly equal orbitals to choose from, that can pick one or turn the dipole."], "host_crystal": {"space_group": "I4_1/amd", "a_b_c_Å": {"HSE06": [6.616, 6.616, 5.966], "DD-r²SCAN": [6.585, 6.585, 5.952], "r²SCAN": [6.623, 6.623, 5.988]}, "volume_per_atom_Å3": {"HSE06": 10.88, "DD-r²SCAN": 10.75, "r²SCAN": 10.94}, "bulk_modulus_GPa": {"HSE06": 223, "DD-r²SCAN": 238, "r²SCAN": 223}, "elastic_constants_in_HSE06_GPa": {"C11": 415, "C12": 65, "C13": 156, "C33": 491, "C44": 111, "C66": 50}, "band_gap_eV": {"HSE06": 6.49, "DD-r²SCAN": 7.79, "r²SCAN": 5.24}, "gap_under_pressure_meV_per_GPa": {"HSE06": 27.5, "DD-r²SCAN": 26.8, "r²SCAN": 27.6}, "dipole_to_add_per_unit_charge_for_the_conduction_band_in_HSE06_eV": [6.3, 6.3, 5.6, 0.0, 0.0, 0.0]}, "states": [{"charge": 0, "net_spin_μB": 2, "structure_in_HSE06": {"point_group_within_0.04_Å": "m", "in_words": "One N has 1 Si at 1.77 Å and 1 Zr at 2.25 Å, and lies 0.31 Å from a site of O, which in the perfect crystal has 3 neighbours at a mean 2.01 Å. One Y has 7 O at 2.19 to 2.37 Å, 1 N at 2.68 Å and 1 Si at 2.94 Å, and lies on a site of Zr, which in the perfect crystal has 8 neighbours at a mean 2.20 Å. The largest moments, in μB, are 1.49 on N.", "nearest_atoms_Å": ["N 0.00 -0.70 1.15", "Y 0.00 0.69 -1.14", "Si 0.00 0.82 2.06", "O 0.01 2.87 -1.45", "O -2.16 0.61 -0.63", "O 2.16 0.61 -0.63", "O 0.00 -1.55 -1.40", "Zr 0.00 -2.82 0.40", "O -1.26 0.65 -3.07", "O 1.26 0.65 -3.07", "O 0.00 1.90 0.90", "Si 0.00 0.65 -4.08"]}, "Bader_charges_and_volumes_in_HSE06": "N -0.90 e and 14.0 Å³; Y +2.32 e and 11.2 Å³; the perfect host's O -1.53 e and 13.3 Å³; the perfect host's Si +3.30 e and 2.8 Å³; the perfect host's Zr +2.81 e and 9.5 Å³", "elastic_dipole_eV": {"HSE06": [11.8, 18.5, 16.4, 0.7, 0.0, 0.0], "DD-r²SCAN": [12.3, 20.0, 17.0, 0.7, 0.0, 0.0], "r²SCAN": [11.9, 17.5, 15.7, 1.0, 0.0, 0.0]}, "relaxation_volume_Å3": {"HSE06": 11.1, "DD-r²SCAN": 11.0, "r²SCAN": 10.7}, "slopes_of_the_formation_energy": {"meV_per_%_of_biaxial_strain": {"(0 0 1)": {"HSE06": -199, "DD-r²SCAN": -215, "r²SCAN": -193}}, "meV_per_%_of_strain_under_uniaxial_stress": {"[1 0 0]": {"HSE06": -60, "DD-r²SCAN": -62, "r²SCAN": -63}, "[0 1 0]": {"HSE06": -130, "DD-r²SCAN": -143, "r²SCAN": -121}}}}, {"charge": -1, "net_spin_μB": 1, "structure_in_HSE06": {"point_group_within_0.04_Å": "m", "in_words": "One Y has 7 O at 2.23 to 2.41 Å, 1 N at 2.42 Å and 2 Si at 3.00 to 3.05 Å, and lies on a site of Zr, which in the perfect crystal has 8 neighbours at a mean 2.20 Å. One N has 1 Si at 1.70 Å, 1 Zr at 2.15 Å and 1 Y at 2.42 Å, and lies 0.15 Å from a site of O, which in the perfect crystal has 3 neighbours at a mean 2.01 Å. The largest moments, in μB, are 0.74 on N.", "nearest_atoms_Å": ["Y 0.00 0.65 -1.02", "N 0.00 -0.64 1.02", "Si 0.00 0.72 2.03", "Zr 0.00 -2.71 0.45", "O 2.19 0.64 -0.61", "O -2.19 0.64 -0.61", "O 0.00 2.85 -1.41", "O 0.00 -1.56 -1.43", "O -1.26 0.65 -3.03", "O 1.26 0.64 -3.03", "O 0.00 1.96 1.00", "Si 0.00 0.64 -4.03"]}, "Bader_charges_and_volumes_in_HSE06": "Y +2.30 e and 11.1 Å³; N -1.47 e and 14.9 Å³", "elastic_dipole_eV": {"HSE06": [13.2, 17.5, 16.9, 1.4, 0.0, 0.0], "DD-r²SCAN": [13.7, 18.4, 17.6, 1.4, 0.0, 0.0], "r²SCAN": [12.9, 16.9, 16.7, 1.4, 0.0, 0.0]}, "relaxation_volume_Å3": {"HSE06": 11.2, "DD-r²SCAN": 11.0, "r²SCAN": 11.0}, "relaxation_volume_with_the_Fermi_level_at_the_conduction_band_Å3": {"HSE06": 6.8, "DD-r²SCAN": 6.7, "r²SCAN": 6.6}, "slopes_of_the_formation_energy": {"meV_per_%_of_biaxial_strain": {"(0 0 1)": {"HSE06": -199, "DD-r²SCAN": -209, "r²SCAN": -191}}, "meV_per_%_of_strain_under_uniaxial_stress": {"[1 0 0]": {"HSE06": -73, "DD-r²SCAN": -75, "r²SCAN": -70}, "[0 1 0]": {"HSE06": -118, "DD-r²SCAN": -124, "r²SCAN": -113}}}}, {"charge": -2, "net_spin_μB": 0, "structure_in_HSE06": {"point_group_within_0.1_Å": "m", "in_words": "One Y has 7 O at 2.22 to 2.42 Å, 1 N at 2.32 Å and 2 Si at 2.96 to 3.05 Å, and lies on a site of Zr, which in the perfect crystal has 8 neighbours at a mean 2.20 Å. One N has 1 Si at 1.64 Å, 1 Zr at 1.96 Å and 1 Y at 2.32 Å, and lies on a site of O, which in the perfect crystal has 3 neighbours at a mean 2.01 Å.", "nearest_atoms_Å": ["Y 0.00 0.63 -0.98", "N 0.00 -0.62 0.97", "Si 0.00 0.66 1.98", "Zr 0.00 -2.52 0.47", "O 0.00 -1.53 -1.49", "O 2.21 0.69 -0.65", "O -2.21 0.70 -0.65", "O 0.00 2.85 -1.41", "O 0.00 1.98 1.02", "O -1.27 0.67 -3.04", "O 1.27 0.67 -3.04", "Si 0.00 0.66 -4.03"]}, "Bader_charges_and_volumes_in_HSE06": "Y +2.29 e and 11.2 Å³; N -1.98 e and 15.7 Å³", "elastic_dipole_eV": {"HSE06": [16.4, 17.0, 21.8, 1.5, 0.0, 0.0], "DD-r²SCAN": [16.9, 17.4, 22.7, 1.5, 0.0, 0.0], "r²SCAN": [15.9, 16.5, 21.6, 1.5, 0.0, 0.0]}, "relaxation_volume_Å3": {"HSE06": 12.8, "DD-r²SCAN": 12.3, "r²SCAN": 12.5}, "relaxation_volume_with_the_Fermi_level_at_the_conduction_band_Å3": {"HSE06": 3.9, "DD-r²SCAN": 3.7, "r²SCAN": 3.6}, "slopes_of_the_formation_energy": {"meV_per_%_of_biaxial_strain": {"(0 0 1)": {"HSE06": -196, "DD-r²SCAN": -199, "r²SCAN": -185}}, "meV_per_%_of_strain_under_uniaxial_stress": {"[1 0 0]": {"HSE06": -91, "DD-r²SCAN": -92, "r²SCAN": -86}, "[0 1 0]": {"HSE06": -97, "DD-r²SCAN": -98, "r²SCAN": -92}}}}], "levels": [{"transition": "(0/-1)", "above_the_valence_band_eV": {"HSE06": 1.99, "DD-r²SCAN": 2.7, "r²SCAN": 1.22}, "growth_of_its_distance_from_the_valence_band_meV_per_GPa": {"HSE06": 1, "DD-r²SCAN": 0, "r²SCAN": 2}, "growth_of_its_distance_from_the_conduction_band_meV_per_GPa": {"HSE06": 26, "DD-r²SCAN": 26, "r²SCAN": 26}}, {"transition": "(-1/-2)", "above_the_valence_band_eV": {"HSE06": 2.98, "DD-r²SCAN": 3.81, "r²SCAN": 2.16}, "growth_of_its_distance_from_the_valence_band_meV_per_GPa": {"HSE06": 9, "DD-r²SCAN": 8, "r²SCAN": 9}, "growth_of_its_distance_from_the_conduction_band_meV_per_GPa": {"HSE06": 18, "DD-r²SCAN": 19, "r²SCAN": 18}}], "agreement_of_the_methods": "Each of the defect's volumes and slopes has 3 methods. Of the 17 that aren't close to zero, they agree on every sign, and their range is a median 6% of the largest size. They agree on the order of the charges' volumes.", "series_in_HSE06": {"hydrostatic_pressure": {"volume_change_%": [-1.5, 0.0, 1.5], "pressure_GPa": [3.49, 0.0, -3.21], "band_gap_eV": [6.585, 6.493, 6.4], "charge_0": {"change_in_formation_energy_meV": [233, 0, -229], "mean_distance_from_N_to_its_1_nearest_Si_Å": [1.765, 1.773, 1.78], "mean_distance_from_Y_to_its_7_nearest_O_Å": [2.254, 2.268, 2.281]}, "charge_-1": {"change_in_formation_energy_meV": [237, 0, -234], "mean_distance_from_Y_to_its_7_nearest_O_Å": [2.284, 2.298, 2.313], "mean_distance_from_N_to_its_1_nearest_Si_Å": [1.688, 1.695, 1.702]}, "charge_-2": {"change_in_formation_energy_meV": [268, 0, -270], "mean_distance_from_Y_to_its_7_nearest_O_Å": [2.302, 2.316, 2.331], "mean_distance_from_N_to_its_1_nearest_Si_Å": [1.63, 1.637, 1.644]}, "(0/-1)_above_the_valence_band_eV": [1.996, 1.992, 1.987], "(-1/-2)_above_the_valence_band_eV": [3.01, 2.98, 2.943]}, "biaxial_strain_on_(0 0 1)": {"strain_%": [-2.0, -1.0, 0.0, 1.0, 2.0], "stress_GPa": [-8.5, -4.03, 0.0, 3.61, 6.8], "volume_change_per_unit_strain": 1.37, "band_gap_eV": [6.677, 6.583, 6.493, 6.401, 6.307], "rise_of_the_valence_top_beyond_its_mean_slope_meV": [0, 2, 0, 2, 7], "charge_0": {"change_in_formation_energy_meV": [424, 206, 0, -192, -368], "mean_distance_from_N_to_its_1_nearest_Si_Å": [1.756, 1.764, 1.773, 1.781, 1.788], "mean_distance_from_Y_to_its_7_nearest_O_Å": [2.244, 2.256, 2.268, 2.28, 2.292]}, "charge_-1": {"change_in_formation_energy_meV": [425, 204, 0, -195, -378], "mean_distance_from_Y_to_its_7_nearest_O_Å": [2.275, 2.287, 2.298, 2.31, 2.322], "mean_distance_from_N_to_its_1_nearest_Si_Å": [1.686, 1.69, 1.695, 1.699, 1.703]}, "charge_-2": {"change_in_formation_energy_meV": [410, 197, 0, -199, -395], "mean_distance_from_Y_to_its_7_nearest_O_Å": [2.295, 2.305, 2.316, 2.327, 2.339], "mean_distance_from_N_to_its_1_nearest_Si_Å": [1.626, 1.632, 1.637, 1.642, 1.646]}, "(0/-1)_above_the_valence_band_eV": [1.992, 1.99, 1.992, 1.989, 1.982], "(-1/-2)_above_the_valence_band_eV": [2.964, 2.973, 2.98, 2.975, 2.963]}, "uniaxial_stress_along_[1 0 0]_unless_another_is_named": {"strain_%": [-1.0, 0.0, 1.0], "stress_GPa": [-3.79, 0.0, 3.49], "volume_change_per_unit_strain": 0.65, "band_gap_eV": [6.536, 6.493, 6.449], "charge_0": {"direction": ["[1 0 0]", null, "[0 1 0]"], "change_in_formation_energy_meV": [62, 0, -129], "mean_distance_from_N_to_its_1_nearest_Si_Å": [1.773, 1.773, 1.78], "mean_distance_from_Y_to_its_7_nearest_O_Å": [2.262, 2.268, 2.273]}, "charge_-1": {"direction": ["[1 0 0]", null, "[0 1 0]"], "change_in_formation_energy_meV": [75, 0, -116], "mean_distance_from_Y_to_its_7_nearest_O_Å": [2.292, 2.298, 2.303], "mean_distance_from_N_to_its_1_nearest_Si_Å": [1.694, 1.695, 1.698]}, "charge_-2": {"direction": ["[1 0 0]", null, "[0 1 0]"], "change_in_formation_energy_meV": [91, 0, -100], "mean_distance_from_Y_to_its_7_nearest_O_Å": [2.31, 2.316, 2.321], "mean_distance_from_N_to_its_1_nearest_Si_Å": [1.635, 1.637, 1.64]}, "(0/-1)_above_the_valence_band_eV": [2.004, 1.992, 2.005], "(-1/-2)_above_the_valence_band_eV": [2.996, 2.98, 2.995]}}, "run_times": ["HSE06 relaxation and search for lower states of the perfect supercell, in the DFT code (180 atoms): 40 s on one H100.", "HSE06 relaxation and search for lower states, in the DFT code, 3 runs (180 atoms): 38 to 51 s each on one H100.", "HSE06 relaxations and searches for lower states under strain of the perfect supercell, in the DFT code, 4 runs (180 atoms): 57 to 122 s each on one H200.", "HSE06 relaxations and searches for lower states under strain, in the DFT code, 3 runs (180 atoms): 209 to 300 s each on one H100.", "DD-r²SCAN relaxation and search for lower states of the perfect supercell, in the DFT code (180 atoms): 60 s on one H100.", "DD-r²SCAN relaxation and search for lower states, in the DFT code, 3 runs (180 atoms): 53 to 72 s each on one H100.", "r²SCAN relaxation and search for lower states of the perfect supercell, in the DFT code (180 atoms): 416 s on 8 vCPUs (AMD EPYC).", "r²SCAN relaxation and search for lower states, in the DFT code, 3 runs (180 atoms): 308 to 419 s each on 8 vCPUs (AMD EPYC 9755)."]}